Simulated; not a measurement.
{"series": "The 180° wall on (100), with the tetragonal pattern kept and the polar layers in register, moving so that each oxygen stays within its own tetrahedron of cations, with Si in place of a cation, neutral, at (0, 0, 0) of the non-polar parent's cell, in a supercell of 192 sites", "what_changes": "the crystal", "about": "These values are gathered from the members' own records, and the series may have further members that aren't given here. A pair of members is compared in the methods that have both. The methods disagree on it if two put it in opposite orders, each by more than any stated margin, and it's otherwise too close to tell if one is within that margin. Signs are counted likewise. A percentage is null where the mean size is within the margin. Agreement between methods doesn't show that they're right.", "quantities": [{"quantity": "the defect's binding energy to the wall, in eV", "methods_and_checks": ["Plane-wave PAW DFT at 0 K in the DFT code. The structures are r²SCAN+rVV10's, and the other methods are single points on those, scaled to their own lattices. No measured binding energy was found. In cells of 1.5 to 2.25 times the area, those of 54 cases in wurtzites changed on average by 7% of their mean size (one more took another form), three in PbTiO₃ by 27% and nine in HfO₂ by 23%."], "members": [{"member": "HfO₂", "note": "Deep in A the defect shifted 1 of the rows beside it by over a third of a reversal. Deep in B the defect shifted 1 of the rows beside it by over a third of a reversal. A free wall's step shifts one domain by 0.7 Å against the other. The fixed cell hinders that, which favours places midway through a step. The clean barrier in this cell is 12% below that of the same wall in its narrowest cell, for equal areas. At its lowest place the wall is partway through a step. Holding it there costs more for a larger area, so the binding depends on the defects' spacing.", "r²SCAN": 0.323, "PBEsol": 0.348, "LDA": 0.436, "HSE06": 0.286}, {"member": "Hf₀.₅Zr₀.₅O₂ (ordered, in planes that alternate along c)", "note": "Deep in A the defect shifted 1 of the rows beside it by over a third of a reversal. Deep in B the defect shifted 1 of the rows beside it by over a third of a reversal. The defect's own distortion blurs where the wall lies, so the wall's places are only numbered, as the bands join them. A wall can slide as it relaxes, and several starts can end as one, so the numbered places needn't be those where it was put, nor evenly spaced. A free wall's step shifts one domain by 0.6 Å against the other. The fixed cell hinders that, which favours places midway through a step. The clean barrier in this cell is 11% below that of the same wall in its narrowest cell, for equal areas. At its lowest place the wall is partway through a step. Holding it there costs more for a larger area, so the binding depends on the defects' spacing.", "r²SCAN+rVV10": 0.369, "r²SCAN": 0.288, "PBEsol": 0.325, "LDA": 0.412, "HSE06": 0.259}, {"member": "ZrO₂", "note": "Deep in A the defect shifted 1 of the rows beside it by over a third of a reversal. The defect's own distortion blurs where the wall lies, so the wall's places are only numbered, as the bands join them. A wall can slide as it relaxes, and several starts can end as one, so the numbered places needn't be those where it was put, nor evenly spaced. Deep in B the search also found a form that is 1.20 eV lower in r²SCAN+rVV10. It isn't counted, since an atom had hopped or too much of the host had moved, so the form that is counted is only metastable. A free wall's step shifts one domain by 0.6 Å against the other. The fixed cell hinders that, which favours places midway through a step. The clean barrier in this cell is 16% below that of the same wall in its narrowest cell, for equal areas. At its lowest place the wall is partway through a step. Holding it there costs more for a larger area, so the binding depends on the defects' spacing.", "r²SCAN+rVV10": 0.414, "r²SCAN": 0.32, "PBEsol": 0.376, "LDA": 0.498, "HSE06": 0.262}]}]}